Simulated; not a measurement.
{"series": "Thermal ALD from Ru(acac)2(CO)2 and N2H4", "what_changes": "the film or its face", "about": "These values are gathered from the members' own records, and the series may have further members that aren't given here. A pair of members is compared in the methods that have both. The methods disagree on it if two put it in opposite orders, each by more than any stated margin, and it's otherwise too close to tell if one is within that margin. Signs are counted likewise. A percentage is null where the mean size is within the margin. Agreement between methods doesn't show that they're right.", "quantities": [{"quantity": "the lowest temperature at which the film grows, limited or not, in K", "methods_and_checks": ["Our own mean-field simulations of thermal ALD on one face of the film, every 25 °C from 50 to 650 °C, with rate constants from plane-wave DFT: rev-vdW-DF2's structures and vibrations, and each functional's single points. Doses are 10 Pa of the precursor for 2 s and 100 Pa of each co-reactant for 10 s. optB88-vdW is close kin to rev-vdW-DF2, and RPBE has no dispersion, which can give a molecule a false barrier to landing. The model has only the film's own surface and buries free carbon only where a quantity says so, so it can miss the decomposition that ends a real window. It assumes that by-products never return, so that an uphill cycle can run, that a dose of Si or B limits itself, and that just one layer of a compound film can react in a cycle, and mixes freely. It also assumes that H and a co-reactant's own species don't crowd the precursor's, though in DFT's layers they do. Many windows rest on that, so a note gives rev-vdW-DF2's value with shared crowding where it differs. Each cycle has its own list of steps, whose choice can change a carbon-bearing precursor's growth hundreds of times, and decide whether there is any. A full layer can jam, since a step's products need their whole size in it, which can give a false lack of growth. Growth can be very sensitive to those sizes: making one residue 7% smaller cut one cycle's a hundredfold, and giving fragments that differ only in H their own sizes, in place of one, moved some onsets by over 200 K, in several functionals alike. Growth counts as the film's where it's near its composition, the precursor doesn't go on depositing with its residues, and no one foreign solid stays favoured, with over one atom a nm² of its foreign elements on the face, through all the doses (in unlimited growth, the precursor's) of the last cycle, or of most of the last ones where they swing. One usually is after some dose, so a real film may be impure. Growth doesn't count as self-limited where a longer dose of the precursor, or of a co-reactant with Al or Zn, was found to raise the deposit steeply, to several layers. All four functionals put every checked deposition from a halide, a carbonyl or RuO4 too far uphill, by about half of its enthalpy's mean size, so a lack of growth, or etching, may be false even where they agree. This model missed our pass mark against published processes (70% of each outcome right, and temperatures within 50 K, better than guessing their median and 75% in order). So did an earlier version, whose cases guided its changes. It ran at its own doses, on flat faces, and is fitted to no case, but wasn't built blind to any. Growth counted, self-limited or not, at any temperature that the paper tried, unless one foreign solid stayed favoured. The figures are rev-vdW-DF2's. Its new cases are too few for a pass. Of 6 processes that grew the metal, it grew it in 3, but all of those are just old cases with one more dose. In 6 that grew an oxide or a nitride, it grew no metal, but nothing else either. For 7 precursors, its temperatures of decomposition were a mean 219 K from the published ones (42% of the absolute temperature; +162 K with its sign), or 120 K (23%; +40 K) if their carbon can become graphite, against 85 K for guessing their median. Many of the published ones are only upper bounds, and one is disputed. On the old cases, which are no test of the changes, it grew the metal in 19 of the 24 that did (RPBE in 4, and rev-vdW-DF2 in 2 if every adsorbate crowds every other), and wrongly in 3 of the 11 that didn't. It was off by 78 K (16%; +58 K) in 18 lowest reported temperatures of growth, against 47 K for guessing, and by 267 K (50%; +255 K) in 8 of decomposition, or 126 K (24%; +37 K) with graphite, against 86 K. Temperatures outside 50 to 650 °C count as those ends, and without graphite 9 of the 15 precursors didn't decompose below 650 °C. Most of the processes that grew the metal burn the ligands of Ru, Rh or Ir, and none confirms the model's growth from a chloride, or of a silicide or an aluminide. The model also missed our pass mark on published processes for Co, Cu, Ni, Pt, W and four nitrides, with no silicide or aluminide among them. They were listed beforehand, but the model was then changed after runs on closely related cycles, and a few weren't calculated. In rev-vdW-DF2 it grew the metal in 13 of 15 that did (7 if every adsorbate crowds every other, and 4 in RPBE), though two of those were only a Cu precursor's own decomposition. The count stayed at 13 until more of nitrogen's steps were added, which made it 14, but that came after these results had been seen, so the gain is no test. It grew the metal in just 2 of 12 more that had been set aside as poorer tests. It grew a conducting nitride in 2 of 10 that did, and only from 450 °C. Of 28 that gave an oxide, another nitride or nothing, it wrongly grew the conductor in 11 (4 with that crowding), and nothing in 14. With O₂ or O₃ as the only co-reactant, all 12 processes of Co, Cu, Ni and W really gave oxides, but it gave the metal in 7. It was off by a mean 122 K (23% of the absolute temperature; +89 K with its sign) in 11 lowest reported temperatures of growth, most of all on the nitrides, against 79 K for guessing their median. In 11 temperatures of decomposition, many only bounds and none on Cu or Ni, it was off by 264 K (51%; +264 K), or 135 K (26%; +84 K) with graphite, against 66 K. Those figures count as 650 °C the 2 that didn't grow below that, and the 7 that didn't decompose (1 with graphite)."], "members": [{"member": "Ru(0001)", "note": "None up to 923 K in RPBE. With shared crowding, 723 K. The cycles already deposit from 523 K in rev-vdW-DF2 (solid C), 573 K in r²SCAN+rVV10 (solid C) and 523 K in optB88-vdW (solid C), and only the favouring of that solid keeps this from counting. How much of it would form wasn't calculated. At 350 °C rev-vdW-DF2 favours solid C after Ru(acac)2(CO)2, by 0.90 eV an atom. The model keeps such atoms on top, for another dose to remove, so a real film may be less pure, or that solid. The precursor's carbon has no sink in the model's main runs, so any that stays shuts the face, and limits the growth by assumption. A lack of deposition by the precursor alone, or a window's upper end, is therefore no sign that it's stable. In the other limit, if its carbon can also become graphite with no barrier, which may be too easy, the precursor alone first goes on depositing at 175 °C in rev-vdW-DF2. Only bare C atoms and chains become graphite, so any other fragments can jam the face, and delay that by over 100 K.", "rev-vdW-DF2": 573.0, "r²SCAN+rVV10": 623.0, "optB88-vdW": 573.0}, {"member": "Ru(10-11)", "note": "None up to 923 K in RPBE. With shared crowding, 698 K. The cycles already deposit from 573 K in rev-vdW-DF2 (solid C) and 598 K in r²SCAN+rVV10 (solid C), and only the favouring of that solid keeps this from counting. How much of it would form wasn't calculated. At 375 °C rev-vdW-DF2 favours solid C after Ru(acac)2(CO)2, by 0.71 eV an atom. The model keeps such atoms on top, for another dose to remove, so a real film may be less pure, or that solid. As the precursor lands, a ligand already lets go of much of its hold on the metal, so its binding includes that, and its first barriers aren't those of the whole molecule. Whether a search finds such a form is partly chance, and can make similar precursors' binding differ by over 2 eV. The precursor's carbon has no sink in the model's main runs, so any that stays shuts the face, and limits the growth by assumption. A lack of deposition by the precursor alone, or a window's upper end, is therefore no sign that it's stable. In the other limit, if its carbon can also become graphite with no barrier, which may be too easy, the precursor alone first goes on depositing at 150 °C in rev-vdW-DF2. Only bare C atoms and chains become graphite, so any other fragments can jam the face, and delay that by over 100 K.", "rev-vdW-DF2": 598.0, "r²SCAN+rVV10": 623.0, "optB88-vdW": 598.0}, {"member": "Ru(10-15)", "note": "None up to 923 K in RPBE. With shared crowding, 748 K. The cycles already deposit from 673 K in r²SCAN+rVV10 (solid C) and 623 K in optB88-vdW (solid C), and only the favouring of that solid keeps this from counting. How much of it would form wasn't calculated. At 400 °C rev-vdW-DF2 favours solid C after Ru(acac)2(CO)2, by 0.40 eV an atom. The model keeps such atoms on top, for another dose to remove, so a real film may be less pure, or that solid. In the model all sites are alike, and each fragment and top has the best place that was found, so on this face every site can act as the step's edge, and the terraces have no paths of their own. The precursor's carbon has no sink in the model's main runs, so any that stays shuts the face, and limits the growth by assumption. A lack of deposition by the precursor alone, or a window's upper end, is therefore no sign that it's stable. In the other limit, if its carbon can also become graphite with no barrier, which may be too easy, the precursor alone first goes on depositing at 250 °C in rev-vdW-DF2. Only bare C atoms and chains become graphite, so any other fragments can jam the face, and delay that by over 100 K.", "rev-vdW-DF2": 648.0, "r²SCAN+rVV10": 698.0, "optB88-vdW": 673.0}], "agreement": {"margin": 25.0, "all methods": {"on_each_member's_sign": {"agree": 3, "disagree": 0}, "on_each_pair's_order": {"agree": 2, "disagree": 0, "too_close_to_tell": 1}}, "r²SCAN+rVV10 against rev-vdW-DF2": {"on_each_member's_sign": {"agree": 3, "disagree": 0}, "on_each_pair's_order": {"agree": 2, "disagree": 0, "too_close_to_tell": 1}, "mean_difference": 41.7, "mean_absolute_difference_as_percent_of_the_mean_size": 6.9, "mean_absolute_difference_in_changes_between_members_as_percent_of_their_mean_size": 33.3}, "optB88-vdW against rev-vdW-DF2": {"on_each_member's_sign": {"agree": 3, "disagree": 0}, "on_each_pair's_order": {"agree": 2, "disagree": 0, "too_close_to_tell": 1}, "mean_difference": 8.33, "mean_absolute_difference_as_percent_of_the_mean_size": 1.4, "mean_absolute_difference_in_changes_between_members_as_percent_of_their_mean_size": 33.3}}}, {"quantity": "the lowest temperature at which one dose of the precursor by itself leaves a C atom a nm² in broken ligands, in K", "methods_and_checks": ["Our own mean-field simulations of thermal ALD on one face of the film, every 25 °C from 50 to 650 °C, with rate constants from plane-wave DFT: rev-vdW-DF2's structures and vibrations, and each functional's single points. Doses are 10 Pa of the precursor for 2 s and 100 Pa of each co-reactant for 10 s. optB88-vdW is close kin to rev-vdW-DF2, and RPBE has no dispersion, which can give a molecule a false barrier to landing. The model has only the film's own surface and buries free carbon only where a quantity says so, so it can miss the decomposition that ends a real window. It assumes that by-products never return, so that an uphill cycle can run, that a dose of Si or B limits itself, and that just one layer of a compound film can react in a cycle, and mixes freely. It also assumes that H and a co-reactant's own species don't crowd the precursor's, though in DFT's layers they do. Many windows rest on that, so a note gives rev-vdW-DF2's value with shared crowding where it differs. Each cycle has its own list of steps, whose choice can change a carbon-bearing precursor's growth hundreds of times, and decide whether there is any. A full layer can jam, since a step's products need their whole size in it, which can give a false lack of growth. Growth can be very sensitive to those sizes: making one residue 7% smaller cut one cycle's a hundredfold, and giving fragments that differ only in H their own sizes, in place of one, moved some onsets by over 200 K, in several functionals alike. Growth counts as the film's where it's near its composition, the precursor doesn't go on depositing with its residues, and no one foreign solid stays favoured, with over one atom a nm² of its foreign elements on the face, through all the doses (in unlimited growth, the precursor's) of the last cycle, or of most of the last ones where they swing. One usually is after some dose, so a real film may be impure. Growth doesn't count as self-limited where a longer dose of the precursor, or of a co-reactant with Al or Zn, was found to raise the deposit steeply, to several layers. All four functionals put every checked deposition from a halide, a carbonyl or RuO4 too far uphill, by about half of its enthalpy's mean size, so a lack of growth, or etching, may be false even where they agree. This model missed our pass mark against published processes (70% of each outcome right, and temperatures within 50 K, better than guessing their median and 75% in order). So did an earlier version, whose cases guided its changes. It ran at its own doses, on flat faces, and is fitted to no case, but wasn't built blind to any. Growth counted, self-limited or not, at any temperature that the paper tried, unless one foreign solid stayed favoured. The figures are rev-vdW-DF2's. Its new cases are too few for a pass. Of 6 processes that grew the metal, it grew it in 3, but all of those are just old cases with one more dose. In 6 that grew an oxide or a nitride, it grew no metal, but nothing else either. For 7 precursors, its temperatures of decomposition were a mean 219 K from the published ones (42% of the absolute temperature; +162 K with its sign), or 120 K (23%; +40 K) if their carbon can become graphite, against 85 K for guessing their median. Many of the published ones are only upper bounds, and one is disputed. On the old cases, which are no test of the changes, it grew the metal in 19 of the 24 that did (RPBE in 4, and rev-vdW-DF2 in 2 if every adsorbate crowds every other), and wrongly in 3 of the 11 that didn't. It was off by 78 K (16%; +58 K) in 18 lowest reported temperatures of growth, against 47 K for guessing, and by 267 K (50%; +255 K) in 8 of decomposition, or 126 K (24%; +37 K) with graphite, against 86 K. Temperatures outside 50 to 650 °C count as those ends, and without graphite 9 of the 15 precursors didn't decompose below 650 °C. Most of the processes that grew the metal burn the ligands of Ru, Rh or Ir, and none confirms the model's growth from a chloride, or of a silicide or an aluminide. The model also missed our pass mark on published processes for Co, Cu, Ni, Pt, W and four nitrides, with no silicide or aluminide among them. They were listed beforehand, but the model was then changed after runs on closely related cycles, and a few weren't calculated. In rev-vdW-DF2 it grew the metal in 13 of 15 that did (7 if every adsorbate crowds every other, and 4 in RPBE), though two of those were only a Cu precursor's own decomposition. The count stayed at 13 until more of nitrogen's steps were added, which made it 14, but that came after these results had been seen, so the gain is no test. It grew the metal in just 2 of 12 more that had been set aside as poorer tests. It grew a conducting nitride in 2 of 10 that did, and only from 450 °C. Of 28 that gave an oxide, another nitride or nothing, it wrongly grew the conductor in 11 (4 with that crowding), and nothing in 14. With O₂ or O₃ as the only co-reactant, all 12 processes of Co, Cu, Ni and W really gave oxides, but it gave the metal in 7. It was off by a mean 122 K (23% of the absolute temperature; +89 K with its sign) in 11 lowest reported temperatures of growth, most of all on the nitrides, against 79 K for guessing their median. In 11 temperatures of decomposition, many only bounds and none on Cu or Ni, it was off by 264 K (51%; +264 K), or 135 K (26%; +84 K) with graphite, against 66 K. Those figures count as 650 °C the 2 that didn't grow below that, and the 7 that didn't decompose (1 with graphite)."], "members": [{"member": "Ru(0001)", "note": "None up to 923 K in RPBE. Perhaps lower in rev-vdW-DF2, r²SCAN+rVV10 and optB88-vdW. The precursor's carbon has no sink in the model's main runs, so any that stays shuts the face, and limits the growth by assumption. A lack of deposition by the precursor alone, or a window's upper end, is therefore no sign that it's stable. In the other limit, if its carbon can also become graphite with no barrier, which may be too easy, the precursor alone first goes on depositing at 175 °C in rev-vdW-DF2. Only bare C atoms and chains become graphite, so any other fragments can jam the face, and delay that by over 100 K.", "rev-vdW-DF2": 323.0, "r²SCAN+rVV10": 323.0, "optB88-vdW": 323.0}, {"member": "Ru(10-11)", "note": "Perhaps lower in rev-vdW-DF2, r²SCAN+rVV10, optB88-vdW and RPBE. As the precursor lands, a ligand already lets go of much of its hold on the metal, so its binding includes that, and its first barriers aren't those of the whole molecule. Whether a search finds such a form is partly chance, and can make similar precursors' binding differ by over 2 eV. The precursor's carbon has no sink in the model's main runs, so any that stays shuts the face, and limits the growth by assumption. A lack of deposition by the precursor alone, or a window's upper end, is therefore no sign that it's stable. In the other limit, if its carbon can also become graphite with no barrier, which may be too easy, the precursor alone first goes on depositing at 150 °C in rev-vdW-DF2. Only bare C atoms and chains become graphite, so any other fragments can jam the face, and delay that by over 100 K.", "rev-vdW-DF2": 323.0, "r²SCAN+rVV10": 323.0, "optB88-vdW": 323.0, "RPBE": 323.0}, {"member": "Ru(10-15)", "note": "Perhaps lower in rev-vdW-DF2, r²SCAN+rVV10, optB88-vdW and RPBE. In the model all sites are alike, and each fragment and top has the best place that was found, so on this face every site can act as the step's edge, and the terraces have no paths of their own. The precursor's carbon has no sink in the model's main runs, so any that stays shuts the face, and limits the growth by assumption. A lack of deposition by the precursor alone, or a window's upper end, is therefore no sign that it's stable. In the other limit, if its carbon can also become graphite with no barrier, which may be too easy, the precursor alone first goes on depositing at 250 °C in rev-vdW-DF2. Only bare C atoms and chains become graphite, so any other fragments can jam the face, and delay that by over 100 K.", "rev-vdW-DF2": 323.0, "r²SCAN+rVV10": 323.0, "optB88-vdW": 323.0, "RPBE": 323.0}], "agreement": {"margin": 25.0, "all methods but RPBE": {"on_each_member's_sign": {"agree": 3, "disagree": 0}, "on_each_pair's_order": {"agree": 0, "disagree": 0, "too_close_to_tell": 3}}, "all methods": {"on_each_member's_sign": {"agree": 3, "disagree": 0}, "on_each_pair's_order": {"agree": 0, "disagree": 0, "too_close_to_tell": 3}}, "r²SCAN+rVV10 against rev-vdW-DF2": {"on_each_member's_sign": {"agree": 3, "disagree": 0}, "on_each_pair's_order": {"agree": 0, "disagree": 0, "too_close_to_tell": 3}, "mean_difference": 0.0, "mean_absolute_difference_as_percent_of_the_mean_size": 0.0, "mean_absolute_difference_in_changes_between_members_as_percent_of_their_mean_size": null}, "optB88-vdW against rev-vdW-DF2": {"on_each_member's_sign": {"agree": 3, "disagree": 0}, "on_each_pair's_order": {"agree": 0, "disagree": 0, "too_close_to_tell": 3}, "mean_difference": 0.0, "mean_absolute_difference_as_percent_of_the_mean_size": 0.0, "mean_absolute_difference_in_changes_between_members_as_percent_of_their_mean_size": null}, "RPBE against rev-vdW-DF2": {"on_each_member's_sign": {"agree": 2, "disagree": 0}, "on_each_pair's_order": {"agree": 0, "disagree": 0, "too_close_to_tell": 1}, "mean_difference": 0.0, "mean_absolute_difference_as_percent_of_the_mean_size": 0.0, "mean_absolute_difference_in_changes_between_members_as_percent_of_their_mean_size": null}}}, {"quantity": "the lowest temperature at which the precursor by itself goes on depositing if its carbon can also become graphite with no barrier, in K", "methods_and_checks": ["Our own mean-field simulations of thermal ALD on one face of the film, every 25 °C from 50 to 650 °C, with rate constants from plane-wave DFT: rev-vdW-DF2's structures and vibrations, and each functional's single points. Doses are 10 Pa of the precursor for 2 s and 100 Pa of each co-reactant for 10 s. optB88-vdW is close kin to rev-vdW-DF2, and RPBE has no dispersion, which can give a molecule a false barrier to landing. The model has only the film's own surface and buries free carbon only where a quantity says so, so it can miss the decomposition that ends a real window. It assumes that by-products never return, so that an uphill cycle can run, that a dose of Si or B limits itself, and that just one layer of a compound film can react in a cycle, and mixes freely. It also assumes that H and a co-reactant's own species don't crowd the precursor's, though in DFT's layers they do. Many windows rest on that, so a note gives rev-vdW-DF2's value with shared crowding where it differs. Each cycle has its own list of steps, whose choice can change a carbon-bearing precursor's growth hundreds of times, and decide whether there is any. A full layer can jam, since a step's products need their whole size in it, which can give a false lack of growth. Growth can be very sensitive to those sizes: making one residue 7% smaller cut one cycle's a hundredfold, and giving fragments that differ only in H their own sizes, in place of one, moved some onsets by over 200 K, in several functionals alike. Growth counts as the film's where it's near its composition, the precursor doesn't go on depositing with its residues, and no one foreign solid stays favoured, with over one atom a nm² of its foreign elements on the face, through all the doses (in unlimited growth, the precursor's) of the last cycle, or of most of the last ones where they swing. One usually is after some dose, so a real film may be impure. Growth doesn't count as self-limited where a longer dose of the precursor, or of a co-reactant with Al or Zn, was found to raise the deposit steeply, to several layers. All four functionals put every checked deposition from a halide, a carbonyl or RuO4 too far uphill, by about half of its enthalpy's mean size, so a lack of growth, or etching, may be false even where they agree. This model missed our pass mark against published processes (70% of each outcome right, and temperatures within 50 K, better than guessing their median and 75% in order). So did an earlier version, whose cases guided its changes. It ran at its own doses, on flat faces, and is fitted to no case, but wasn't built blind to any. Growth counted, self-limited or not, at any temperature that the paper tried, unless one foreign solid stayed favoured. The figures are rev-vdW-DF2's. Its new cases are too few for a pass. Of 6 processes that grew the metal, it grew it in 3, but all of those are just old cases with one more dose. In 6 that grew an oxide or a nitride, it grew no metal, but nothing else either. For 7 precursors, its temperatures of decomposition were a mean 219 K from the published ones (42% of the absolute temperature; +162 K with its sign), or 120 K (23%; +40 K) if their carbon can become graphite, against 85 K for guessing their median. Many of the published ones are only upper bounds, and one is disputed. On the old cases, which are no test of the changes, it grew the metal in 19 of the 24 that did (RPBE in 4, and rev-vdW-DF2 in 2 if every adsorbate crowds every other), and wrongly in 3 of the 11 that didn't. It was off by 78 K (16%; +58 K) in 18 lowest reported temperatures of growth, against 47 K for guessing, and by 267 K (50%; +255 K) in 8 of decomposition, or 126 K (24%; +37 K) with graphite, against 86 K. Temperatures outside 50 to 650 °C count as those ends, and without graphite 9 of the 15 precursors didn't decompose below 650 °C. Most of the processes that grew the metal burn the ligands of Ru, Rh or Ir, and none confirms the model's growth from a chloride, or of a silicide or an aluminide. The model also missed our pass mark on published processes for Co, Cu, Ni, Pt, W and four nitrides, with no silicide or aluminide among them. They were listed beforehand, but the model was then changed after runs on closely related cycles, and a few weren't calculated. In rev-vdW-DF2 it grew the metal in 13 of 15 that did (7 if every adsorbate crowds every other, and 4 in RPBE), though two of those were only a Cu precursor's own decomposition. The count stayed at 13 until more of nitrogen's steps were added, which made it 14, but that came after these results had been seen, so the gain is no test. It grew the metal in just 2 of 12 more that had been set aside as poorer tests. It grew a conducting nitride in 2 of 10 that did, and only from 450 °C. Of 28 that gave an oxide, another nitride or nothing, it wrongly grew the conductor in 11 (4 with that crowding), and nothing in 14. With O₂ or O₃ as the only co-reactant, all 12 processes of Co, Cu, Ni and W really gave oxides, but it gave the metal in 7. It was off by a mean 122 K (23% of the absolute temperature; +89 K with its sign) in 11 lowest reported temperatures of growth, most of all on the nitrides, against 79 K for guessing their median. In 11 temperatures of decomposition, many only bounds and none on Cu or Ni, it was off by 264 K (51%; +264 K), or 135 K (26%; +84 K) with graphite, against 66 K. Those figures count as 650 °C the 2 that didn't grow below that, and the 7 that didn't decompose (1 with graphite)."], "members": [{"member": "Ru(0001)", "note": "No temperature can be given in RPBE. The precursor's carbon has no sink in the model's main runs, so any that stays shuts the face, and limits the growth by assumption. A lack of deposition by the precursor alone, or a window's upper end, is therefore no sign that it's stable. In the other limit, if its carbon can also become graphite with no barrier, which may be too easy, the precursor alone first goes on depositing at 175 °C in rev-vdW-DF2. Only bare C atoms and chains become graphite, so any other fragments can jam the face, and delay that by over 100 K.", "rev-vdW-DF2": 448.0, "r²SCAN+rVV10": 473.0, "optB88-vdW": 423.0}, {"member": "Ru(10-11)", "note": "No temperature can be given in RPBE. With shared crowding, 398 K. As the precursor lands, a ligand already lets go of much of its hold on the metal, so its binding includes that, and its first barriers aren't those of the whole molecule. Whether a search finds such a form is partly chance, and can make similar precursors' binding differ by over 2 eV. The precursor's carbon has no sink in the model's main runs, so any that stays shuts the face, and limits the growth by assumption. A lack of deposition by the precursor alone, or a window's upper end, is therefore no sign that it's stable. In the other limit, if its carbon can also become graphite with no barrier, which may be too easy, the precursor alone first goes on depositing at 150 °C in rev-vdW-DF2. Only bare C atoms and chains become graphite, so any other fragments can jam the face, and delay that by over 100 K.", "rev-vdW-DF2": 423.0, "r²SCAN+rVV10": 448.0, "optB88-vdW": 423.0}, {"member": "Ru(10-15)", "note": "No temperature can be given in RPBE. With shared crowding, 548 K. In the model all sites are alike, and each fragment and top has the best place that was found, so on this face every site can act as the step's edge, and the terraces have no paths of their own. The precursor's carbon has no sink in the model's main runs, so any that stays shuts the face, and limits the growth by assumption. A lack of deposition by the precursor alone, or a window's upper end, is therefore no sign that it's stable. In the other limit, if its carbon can also become graphite with no barrier, which may be too easy, the precursor alone first goes on depositing at 250 °C in rev-vdW-DF2. Only bare C atoms and chains become graphite, so any other fragments can jam the face, and delay that by over 100 K.", "rev-vdW-DF2": 523.0, "r²SCAN+rVV10": 548.0, "optB88-vdW": 523.0}], "agreement": {"margin": 25.0, "all methods": {"on_each_member's_sign": {"agree": 3, "disagree": 0}, "on_each_pair's_order": {"agree": 2, "disagree": 0, "too_close_to_tell": 1}}, "r²SCAN+rVV10 against rev-vdW-DF2": {"on_each_member's_sign": {"agree": 3, "disagree": 0}, "on_each_pair's_order": {"agree": 2, "disagree": 0, "too_close_to_tell": 1}, "mean_difference": 25.0, "mean_absolute_difference_as_percent_of_the_mean_size": 5.4, "mean_absolute_difference_in_changes_between_members_as_percent_of_their_mean_size": 0.0}, "optB88-vdW against rev-vdW-DF2": {"on_each_member's_sign": {"agree": 3, "disagree": 0}, "on_each_pair's_order": {"agree": 2, "disagree": 0, "too_close_to_tell": 1}, "mean_difference": -8.33, "mean_absolute_difference_as_percent_of_the_mean_size": 1.8, "mean_absolute_difference_in_changes_between_members_as_percent_of_their_mean_size": 25.0}}}, {"quantity": "the width of the film's window of self-limited growth up to 400 °C, in K (25 for each temperature in it)", "methods_and_checks": ["Our own mean-field simulations of thermal ALD on one face of the film, every 25 °C from 50 to 650 °C, with rate constants from plane-wave DFT: rev-vdW-DF2's structures and vibrations, and each functional's single points. Doses are 10 Pa of the precursor for 2 s and 100 Pa of each co-reactant for 10 s. optB88-vdW is close kin to rev-vdW-DF2, and RPBE has no dispersion, which can give a molecule a false barrier to landing. The model has only the film's own surface and buries free carbon only where a quantity says so, so it can miss the decomposition that ends a real window. It assumes that by-products never return, so that an uphill cycle can run, that a dose of Si or B limits itself, and that just one layer of a compound film can react in a cycle, and mixes freely. It also assumes that H and a co-reactant's own species don't crowd the precursor's, though in DFT's layers they do. Many windows rest on that, so a note gives rev-vdW-DF2's value with shared crowding where it differs. Each cycle has its own list of steps, whose choice can change a carbon-bearing precursor's growth hundreds of times, and decide whether there is any. A full layer can jam, since a step's products need their whole size in it, which can give a false lack of growth. Growth can be very sensitive to those sizes: making one residue 7% smaller cut one cycle's a hundredfold, and giving fragments that differ only in H their own sizes, in place of one, moved some onsets by over 200 K, in several functionals alike. Growth counts as the film's where it's near its composition, the precursor doesn't go on depositing with its residues, and no one foreign solid stays favoured, with over one atom a nm² of its foreign elements on the face, through all the doses (in unlimited growth, the precursor's) of the last cycle, or of most of the last ones where they swing. One usually is after some dose, so a real film may be impure. Growth doesn't count as self-limited where a longer dose of the precursor, or of a co-reactant with Al or Zn, was found to raise the deposit steeply, to several layers. All four functionals put every checked deposition from a halide, a carbonyl or RuO4 too far uphill, by about half of its enthalpy's mean size, so a lack of growth, or etching, may be false even where they agree. This model missed our pass mark against published processes (70% of each outcome right, and temperatures within 50 K, better than guessing their median and 75% in order). So did an earlier version, whose cases guided its changes. It ran at its own doses, on flat faces, and is fitted to no case, but wasn't built blind to any. Growth counted, self-limited or not, at any temperature that the paper tried, unless one foreign solid stayed favoured. The figures are rev-vdW-DF2's. Its new cases are too few for a pass. Of 6 processes that grew the metal, it grew it in 3, but all of those are just old cases with one more dose. In 6 that grew an oxide or a nitride, it grew no metal, but nothing else either. For 7 precursors, its temperatures of decomposition were a mean 219 K from the published ones (42% of the absolute temperature; +162 K with its sign), or 120 K (23%; +40 K) if their carbon can become graphite, against 85 K for guessing their median. Many of the published ones are only upper bounds, and one is disputed. On the old cases, which are no test of the changes, it grew the metal in 19 of the 24 that did (RPBE in 4, and rev-vdW-DF2 in 2 if every adsorbate crowds every other), and wrongly in 3 of the 11 that didn't. It was off by 78 K (16%; +58 K) in 18 lowest reported temperatures of growth, against 47 K for guessing, and by 267 K (50%; +255 K) in 8 of decomposition, or 126 K (24%; +37 K) with graphite, against 86 K. Temperatures outside 50 to 650 °C count as those ends, and without graphite 9 of the 15 precursors didn't decompose below 650 °C. Most of the processes that grew the metal burn the ligands of Ru, Rh or Ir, and none confirms the model's growth from a chloride, or of a silicide or an aluminide. The model also missed our pass mark on published processes for Co, Cu, Ni, Pt, W and four nitrides, with no silicide or aluminide among them. They were listed beforehand, but the model was then changed after runs on closely related cycles, and a few weren't calculated. In rev-vdW-DF2 it grew the metal in 13 of 15 that did (7 if every adsorbate crowds every other, and 4 in RPBE), though two of those were only a Cu precursor's own decomposition. The count stayed at 13 until more of nitrogen's steps were added, which made it 14, but that came after these results had been seen, so the gain is no test. It grew the metal in just 2 of 12 more that had been set aside as poorer tests. It grew a conducting nitride in 2 of 10 that did, and only from 450 °C. Of 28 that gave an oxide, another nitride or nothing, it wrongly grew the conductor in 11 (4 with that crowding), and nothing in 14. With O₂ or O₃ as the only co-reactant, all 12 processes of Co, Cu, Ni and W really gave oxides, but it gave the metal in 7. It was off by a mean 122 K (23% of the absolute temperature; +89 K with its sign) in 11 lowest reported temperatures of growth, most of all on the nitrides, against 79 K for guessing their median. In 11 temperatures of decomposition, many only bounds and none on Cu or Ni, it was off by 264 K (51%; +264 K), or 135 K (26%; +84 K) with graphite, against 66 K. Those figures count as 650 °C the 2 that didn't grow below that, and the 7 that didn't decompose (1 with graphite)."], "members": [{"member": "Ru(0001)", "note": "With shared crowding, 0 K. The precursor's own deposition leaves 0 K of rev-vdW-DF2's window if its carbon can also become graphite with no barrier. At 350 °C rev-vdW-DF2 favours solid C after Ru(acac)2(CO)2, by 0.90 eV an atom. The model keeps such atoms on top, for another dose to remove, so a real film may be less pure, or that solid. The precursor's carbon has no sink in the model's main runs, so any that stays shuts the face, and limits the growth by assumption. A lack of deposition by the precursor alone, or a window's upper end, is therefore no sign that it's stable. In the other limit, if its carbon can also become graphite with no barrier, which may be too easy, the precursor alone first goes on depositing at 175 °C in rev-vdW-DF2. Only bare C atoms and chains become graphite, so any other fragments can jam the face, and delay that by over 100 K.", "rev-vdW-DF2": 125.0, "r²SCAN+rVV10": 75.0, "optB88-vdW": 125.0, "RPBE": 0.0}, {"member": "Ru(10-11)", "note": "With shared crowding, 0 K. The precursor's own deposition leaves 0 K of rev-vdW-DF2's window if its carbon can also become graphite with no barrier. At 375 °C rev-vdW-DF2 favours solid C after Ru(acac)2(CO)2, by 0.71 eV an atom. The model keeps such atoms on top, for another dose to remove, so a real film may be less pure, or that solid. As the precursor lands, a ligand already lets go of much of its hold on the metal, so its binding includes that, and its first barriers aren't those of the whole molecule. Whether a search finds such a form is partly chance, and can make similar precursors' binding differ by over 2 eV. The precursor's carbon has no sink in the model's main runs, so any that stays shuts the face, and limits the growth by assumption. A lack of deposition by the precursor alone, or a window's upper end, is therefore no sign that it's stable. In the other limit, if its carbon can also become graphite with no barrier, which may be too easy, the precursor alone first goes on depositing at 150 °C in rev-vdW-DF2. Only bare C atoms and chains become graphite, so any other fragments can jam the face, and delay that by over 100 K.", "rev-vdW-DF2": 100.0, "r²SCAN+rVV10": 75.0, "optB88-vdW": 100.0, "RPBE": 0.0}, {"member": "Ru(10-15)", "note": "With shared crowding, 0 K. The precursor's own deposition leaves 0 K of rev-vdW-DF2's window if its carbon can also become graphite with no barrier. At 400 °C rev-vdW-DF2 favours solid C after Ru(acac)2(CO)2, by 0.40 eV an atom. The model keeps such atoms on top, for another dose to remove, so a real film may be less pure, or that solid. In the model all sites are alike, and each fragment and top has the best place that was found, so on this face every site can act as the step's edge, and the terraces have no paths of their own. The precursor's carbon has no sink in the model's main runs, so any that stays shuts the face, and limits the growth by assumption. A lack of deposition by the precursor alone, or a window's upper end, is therefore no sign that it's stable. In the other limit, if its carbon can also become graphite with no barrier, which may be too easy, the precursor alone first goes on depositing at 250 °C in rev-vdW-DF2. Only bare C atoms and chains become graphite, so any other fragments can jam the face, and delay that by over 100 K.", "rev-vdW-DF2": 50.0, "r²SCAN+rVV10": 0.0, "optB88-vdW": 25.0, "RPBE": 0.0}], "agreement": {"margin": 25.0, "all methods but RPBE": {"on_each_member's_sign": {"agree": 2, "disagree": 0, "too_close_to_tell": 1}, "on_each_pair's_order": {"agree": 2, "disagree": 0, "too_close_to_tell": 1}}, "all methods": {"on_each_member's_sign": {"agree": 0, "disagree": 0, "too_close_to_tell": 3}, "on_each_pair's_order": {"agree": 0, "disagree": 0, "too_close_to_tell": 3}}, "r²SCAN+rVV10 against rev-vdW-DF2": {"on_each_member's_sign": {"agree": 2, "disagree": 0, "too_close_to_tell": 1}, "on_each_pair's_order": {"agree": 2, "disagree": 0, "too_close_to_tell": 1}, "mean_difference": -41.7, "mean_absolute_difference_as_percent_of_the_mean_size": 45.5, "mean_absolute_difference_in_changes_between_members_as_percent_of_their_mean_size": 33.3}, "optB88-vdW against rev-vdW-DF2": {"on_each_member's_sign": {"agree": 2, "disagree": 0, "too_close_to_tell": 1}, "on_each_pair's_order": {"agree": 2, "disagree": 0, "too_close_to_tell": 1}, "mean_difference": -8.33, "mean_absolute_difference_as_percent_of_the_mean_size": 9.1, "mean_absolute_difference_in_changes_between_members_as_percent_of_their_mean_size": 33.3}, "RPBE against rev-vdW-DF2": {"on_each_member's_sign": {"agree": 0, "disagree": 0, "too_close_to_tell": 3}, "on_each_pair's_order": {"agree": 0, "disagree": 0, "too_close_to_tell": 3}, "mean_difference": -91.7, "mean_absolute_difference_as_percent_of_the_mean_size": 100.0, "mean_absolute_difference_in_changes_between_members_as_percent_of_their_mean_size": 100.0}}}]}